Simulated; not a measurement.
{"formula": "La5AlSn2", "space_group": "I4/mcm", "property": "Bader charges", "method": {"name": "r²SCAN, with Bader's analysis of the density", "program": "our DFT code", "known_error": "In our tests on over 100 crystals, our DFT code's and VASP's mean charges of an element differed by 0.01 e in the median, and by about 0.3 e at most, in perchlorates, where our DFT code's match a calculation with all the electrons."}, "notes": ["Sites are numbered by element in the order of the structure's list, and are given only where an element's atoms differ by 0.05 e or more.", "A Bader charge is not an oxidation state: in a salt it's usually smaller, and in an alloy it also counts how the atoms share the space.", "Our own script averages the atoms' charges, and gives any maximum of the density on a bond between two like atoms of a non-metal or metalloid to those atoms.", "Electrons between the atoms, as in an electride, count as an atom's unless the density has a maximum there.", "The values leave out spin–orbit coupling."], "caution": "The crystal's structure or ground state is in some doubt; see the notes after the results.", "values": {"mean_charges_e": {"La": 1.02, "Al": -1.87, "Sn": -1.62}, "charges_of_unlike_sites_e": {"La1": 1.2, "La2": 0.98}, "mean_basin_volumes_Å3": {"La": 28.8, "Al": 40.2, "Sn": 38.2}}, "structure": {"cell": {"a": 8.568, "c": 14.2}, "sites": [["La", "4c", 0, 0, 0], ["La", "16l", 0.1727, 0.6727, 0.1535], ["Al", "4a", 0, 0, 0.25], ["Sn", "8h", 0.373, 0.873, 0]], "relaxed_in": "r²SCAN", "starting_structure": "a guess, made by putting other elements into a known structure and scaling its cell"}, "ground_state": {"method": "r²SCAN", "program": "our DFT code", "energy_above_hull_meV_per_atom": 58, "magnetic_order": "ferromagnetic", "kind_of_order_is_decided_in_this_method": false}, "notes_on_the_results": {"notes": ["The remaining notes are on the crystal's structure and ground state.", "The magnetic order is undecided, since the lowest states are too close to rank with confidence. DFT often gives a metal weak moments that the real one lacks, so this one's may not be real."]}, "run_times": {"this_property": ["Our DFT code, r²SCAN single point with Bader charges, 2 runs (16 atoms, 200 k-points, spin-polarised): 45 s to 2.4 min each on 16 vCPUs (AMD EPYC)."]}}